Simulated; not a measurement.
{"material": "R-3m PtCoO₂(01-12) on Amm2 BaTiO₃(010)", "family": "metals on semiconductors and insulators", "design": {"substrate": "BaTiO3 Amm2", "film": "PtCoO2", "fit": 1}, "method": "One abrupt interface between two stoichiometric slabs in vacuum, at 0 K, with the film strained to the substrate. Indices are on the axes of each space group's standard setting. Each crystal was relaxed beforehand in r²SCAN+rVV10 in VASP. The learned potential PET-MAD ranked its faces and endings, and with D3 chose the arrangement, and but for magnetic metals and some other magnets set the film's thinning and inner displacements and each slab's far face, which DFT holds as they are. r²SCAN+rVV10 in our DFT code (PAW, 480 eV, dipole correction) relaxed up to 6 Å on each side of the interface, and the same atoms of each slab alone, for up to three pairs of endings. The values are those of the pair with the highest work of separation less the cost of its two cuts, which is the potential's less what the bare slabs gain in DFT. Band edges are those of the unstrained bulk crystals in HSE06, plus any spin–orbit shift from r²SCAN in VASP, lined up by the atoms' potentials in each slab's middle, and followed to the interface along any field there.", "check_against_measurements": {"summary": "The barriers were compared with published measurements on 249 pairs, whatever face was measured and with a pair's two barriers related by its measured gap, and were 0.45 eV off for electrons and 0.53 for holes (root mean square), with the largest misses on wide gaps. Their differences between two substrates under one metal beat predicting none, though for electrons only narrowly without the gaps of over 5 eV, but those between two metals on one substrate didn't: they were 0.44 eV off against 0.38, though 70% of those measured at 0.2 eV or more had the right sign. The works were compared with those of 62 pairs, mostly from liquid drops on ceramics or glass and then raised by 28% (the median by which the solid metals' calculated surface energies exceed their liquids' measured surface tensions), and were 0.76 J/m² too high on average, most of all on nitrides, SiC and diamond, and their differences were worse than predicting none (1.04 against 0.54 J/m²). The dipole is unchecked. Where two metals' barriers were calculated to differ by 0.65 eV or more, the measured difference was typically a third of that, so a ranking of metals is the calculation's, and may not hold in real contacts. The 25 electron barriers that were calculated at 0.6 eV or less, with 1.5 eV or more for holes, were 0.5 eV too low on average. About a fifth of the library was added after this comparison: most of its magnets, ordered alloys and semimetals, every crystal of over 24 atoms, and those with Pr, Nd or a noble gas. Eleven electron barriers with those metals, seven of them Cr's, were then 0.77 eV off, or 0.43 without Cr on BN, which was 2.2 eV too low. Three more were stopped unfinished.", "properties": {"electron barrier": {"bar": "missed, with an error in a change of substrate of 0.63 eV, against a bar of 0.40 and 1.31 for predicting no change", "least_change_taken_as_resolved": "0.65 eV"}, "hole barrier": {"bar": "missed, with an error in a change of substrate of 0.80 eV, against a bar of 0.40 and 1.71 for predicting no change", "least_change_taken_as_resolved": "0.8 eV"}}, "failed": {"a barrier's change between two metals on one substrate": "an error of 0.44 eV, against a bar of 0.40 and 0.38 for predicting no change", "work of separation": "an error in a change of 1.04 J/m², against a bar of 0.45 and 0.54 for predicting no change"}}, "warnings": ["Nothing tests how far the two crystals would react in time, or whether this interface could be grown. Other faces, endings or oxygen contents can give very different values."], "caution": "Some of these results are doubtful; see the notes after them.", "substrate": {"formula": "BaTiO3", "space_group": "Amm2", "lattice_lengths_A": [3.972, 5.668, 5.683], "face": "(010)", "cells_in_the_ending": 1, "outer_planes_before_relaxing": "O, BaTiO at 1.4 Å, O₂ at 2.8 Å (the cut goes through a plane of O₂, and leaves it partly filled, with O)", "on_the_relaxed_bare_face": "each element's outermost atom lies at a depth of 0.0 Å for O, 1.1 Å for Ba and 1.2 Å for Ti", "hse06_gap_eV": 3.52, "r2scan_rvv10_gap_without_spin_orbit_coupling_eV": 2.44, "spin_orbit_coupling_included": true, "bare_ionisation_energy_eV": 6.99, "bare_electron_affinity_eV": 3.48}, "film": {"formula": "PtCoO2", "space_group": "R-3m", "lattice_lengths_A": [2.815, 2.815, 17.819], "face": "(01-12)", "cells_in_the_ending": 1, "outer_planes_before_relaxing": "O, PtCo at 0.5 Å, O at 1.1 Å, O at 2.4 Å", "on_the_relaxed_bare_face": "each element's outermost atom lies at a depth of 0.0 Å for O, 0.6 Å for Co and 0.6 Å for Pt", "note": "The lattice lengths are the unstrained crystal's, and the bare levels the strained film's.", "bare_work_function_eV": 5.19}, "fit": "4 cells of PtCoO₂(01-12) on 3 of BaTiO₃(010), with [2-1-10] along [001], in 67.7 Å² and 185 atoms; the film is strained by +0.9% and −3.3% in the plane and +1.4% along its normal", "values": {"electron_barrier_eV": 0.44, "hole_barrier_eV": 3.07, "work_of_separation_J_per_m2": 0.9, "shortest_distance_across_A": 1.88, "interface_dipole_eV": 1.27}, "standard_errors": {}, "definitions": {"electron_barrier_eV": "The substrate's conduction edge less the Fermi level.", "hole_barrier_eV": "The Fermi level less the substrate's valence edge.", "work_of_separation_J_per_m2": "The energy to part the interface into two relaxed slabs, with the film still strained.", "shortest_distance_across_A": "The shortest distance between an atom of the substrate and one of the film.", "interface_dipole_eV": "How far joining raises the film's levels against the substrate's, from where a common vacuum level puts them."}, "search": ["the learned potential PET-MAD, with D3's dispersion, relaxed 32 placings, and has a work of separation of 1.00 J/m² for this one", "BaTiO₃ ends, before relaxing and in one cell of its face, in O, BaTiO at 1.4 Å, O₂ at 2.8 Å (the cut goes through a plane of O₂, and leaves it partly filled, with O)", "PtCoO₂ ends, before relaxing and in one cell of its face, in O, PtCo at 0.5 Å, O at 1.1 Å, O at 2.4 Å"], "other_endings": [], "bonding": "shortest distance across 1.88 Å (Co–O, the film's atom first); contacts within 1.17 times their covalent radii and 0.7 Å of both atoms' shortest: Co–O 3.0 per nm² at 1.88–1.99 Å, O–Ba 3.0 per nm² at 2.63–2.84 Å, Pt–Ba 1.5 per nm² at 3.19 Å, Co–Ba 1.5 per nm² at 3.78 Å", "structure": {"cell_A": [[0.0, 5.683, 0.0], [-11.915, 0.0, 0.0], [0.0, 0.0, 44.8]], "symbols": "O Ba Ti O O O Ba Ti O O O Ba Ti O O O Ba Ti O O O Ba Ti O O O Ba Ti O O O Ba Ti O O O Ba Ti O O O Ba Ti O O O Ba Ti O O O Ba Ti O O O Ba Ti O O O Ba Ti O O O Ba Ti O O O Ba Ti O O O Ba Ti O O O Ba Ti O O O Ba Ti O O O Ba Ti O O O Ba Ti O O O Ba Ti O O O Co Pt O O Co Pt O O Co Pt O O Co Pt O O Co Pt O O Co Pt O O Co Pt O O Co Pt O O Co Pt O O Co Pt O O Co Pt O O Co Pt O O Co Pt O O Co Pt O O Co Pt O O Co Pt O O Co Pt O O Co Pt O O Co Pt O O Co Pt O", "substrate_atoms": 105, "positions_from_the_learned_potential_A": [[-5.96, 1.42, 6.72], [-7.94, 0.01, 7.78], [-5.95, 2.63, 7.97], [-7.95, 3.01, 7.88], [-5.96, 1.51, 9.39], [-5.96, 4.43, 9.27], [-7.94, 2.85, 10.77], [-5.95, 5.6, 10.71], [-7.95, 0.06, 10.72], [-5.96, 4.35, 12.13], [-5.96, 1.51, 12.18], [-7.94, 0.01, 13.57], [-5.96, 2.78, 13.57], [-7.94, 2.92, 13.57], [-5.96, 1.51, 14.96], [-5.96, 4.35, 15.01], [-7.94, 2.85, 16.4], [-5.96, 5.62, 16.4], [-7.94, 0.08, 16.4], [-5.96, 4.35, 17.8], [-5.96, 1.51, 17.84], [-7.94, 0.01, 19.24], [-5.96, 2.78, 19.24], [-7.94, 2.92, 19.24], [-5.94, 1.53, 20.63], [-5.93, 4.36, 20.74], [-7.95, 2.89, 22.01], [-6.0, 5.65, 22.1], [-7.89, 0.08, 22.09], [-5.86, 4.5, 23.59], [-5.97, 1.58, 23.46], [-8.03, 0.09, 24.91], [-6.05, 2.79, 24.81], [-7.93, 3.24, 24.69], [-6.49, 1.65, 26.09], [-1.99, 1.42, 6.72], [-3.97, 0.01, 7.78], [-1.98, 2.63, 7.97], [-3.98, 3.01, 7.88], [-1.99, 1.51, 9.39], [-1.99, 4.43, 9.27], [-3.97, 2.85, 10.77], [-1.98, 5.6, 10.71], [-3.97, 0.06, 10.72], [-1.99, 4.35, 12.13], [-1.99, 1.51, 12.18], [-3.97, 0.01, 13.57], [-1.99, 2.78, 13.57], [-3.97, 2.92, 13.57], [-1.99, 1.51, 14.96], [-1.99, 4.35, 15.01], [-3.97, 2.85, 16.4], [-1.99, 5.62, 16.4], [-3.97, 0.08, 16.4], [-1.99, 4.35, 17.8], [-1.99, 1.51, 17.84], [-3.97, 0.01, 19.24], [-1.99, 2.78, 19.24], [-3.97, 2.92, 19.24], [-1.98, 1.53, 20.65], [-1.99, 4.36, 20.76], [-3.98, 2.88, 22.07], [-2.06, 5.63, 22.11], [-3.92, 0.12, 22.11], [-1.99, 4.43, 23.63], [-1.96, 1.49, 23.55], [-4.05, 0.06, 25.14], [-2.0, 2.76, 24.84], [-3.94, 2.92, 24.94], [-1.62, 1.8, 26.31], [-9.93, 1.42, 6.72], [-11.91, 0.01, 7.78], [-9.92, 2.63, 7.97], [-0.0, 3.01, 7.88], [-9.93, 1.51, 9.39], [-9.93, 4.43, 9.27], [-11.91, 2.85, 10.77], [-9.92, 5.6, 10.71], [-0.0, 0.06, 10.72], [-9.93, 4.35, 12.13], [-9.93, 1.51, 12.18], [0.0, 0.01, 13.57], [-9.93, 2.78, 13.57], [0.0, 2.92, 13.57], [-9.93, 1.51, 14.96], [-9.93, 4.35, 15.01], [0.0, 2.85, 16.4], [-9.93, 5.62, 16.4], [0.0, 0.08, 16.4], [-9.93, 4.35, 17.8], [-9.93, 1.51, 17.84], [0.0, 0.01, 19.24], [-9.93, 2.78, 19.24], [0.0, 2.92, 19.24], [-9.92, 1.52, 20.64], [-9.93, 4.36, 20.69], [-0.02, 2.88, 22.04], [-10.0, 5.64, 22.05], [-11.89, 0.1, 22.09], [-9.94, 4.45, 23.48], [-9.89, 1.51, 23.48], [-11.87, 0.09, 24.95], [-9.94, 2.81, 24.77], [-11.81, 3.05, 24.75], [-9.59, 1.81, 26.24], [-3.87, 0.37, 38.08], [-2.84, 4.63, 37.51], [-5.71, 0.37, 37.46], [-1.68, 0.37, 36.98], [-3.31, 4.63, 35.71], [-2.21, 0.37, 35.17], [-5.19, 4.63, 35.12], [-1.13, 4.63, 34.59], [-2.76, 0.37, 33.35], [-1.67, 4.63, 32.79], [-4.65, 0.37, 32.79], [-0.58, 0.37, 32.24], [-2.22, 4.64, 31.01], [-1.12, 0.39, 30.44], [-4.12, 4.62, 30.49], [-6.01, 4.62, 29.9], [-1.66, 0.39, 28.66], [-6.47, 4.6, 28.1], [-3.55, 0.34, 28.24], [-5.36, 0.27, 27.59], [-9.83, 0.37, 38.08], [-8.8, 4.63, 37.51], [-11.67, 0.37, 37.46], [-7.64, 0.37, 36.98], [-9.26, 4.63, 35.71], [-8.17, 0.37, 35.17], [-11.15, 4.63, 35.12], [-7.09, 4.63, 34.59], [-8.72, 0.37, 33.35], [-7.63, 4.63, 32.79], [-10.61, 0.37, 32.79], [-6.54, 0.37, 32.22], [-8.18, 4.63, 30.97], [-7.09, 0.38, 30.39], [-10.05, 4.63, 30.38], [-0.04, 4.64, 29.9], [-7.62, 0.37, 28.55], [-0.57, 4.63, 28.13], [-9.57, 0.34, 28.08], [-11.45, 0.32, 27.5], [-3.87, 3.21, 38.08], [-2.84, 1.79, 37.51], [-5.71, 3.21, 37.46], [-1.68, 3.21, 36.98], [-3.31, 1.79, 35.71], [-2.21, 3.21, 35.17], [-5.19, 1.79, 35.12], [-1.13, 1.79, 34.59], [-2.76, 3.21, 33.35], [-1.67, 1.79, 32.79], [-4.65, 3.21, 32.79], [-0.58, 3.21, 32.23], [-2.22, 1.8, 31.0], [-1.13, 3.21, 30.43], [-4.13, 1.8, 30.46], [-6.01, 1.79, 29.82], [-1.68, 3.21, 28.65], [-6.42, 1.77, 27.95], [-3.57, 3.26, 28.13], [-5.4, 3.28, 27.46], [-9.83, 3.21, 38.08], [-8.8, 1.79, 37.51], [-11.67, 3.21, 37.46], [-7.64, 3.21, 36.98], [-9.26, 1.79, 35.71], [-8.17, 3.21, 35.17], [-11.15, 1.79, 35.12], [-7.09, 1.79, 34.59], [-8.72, 3.21, 33.35], [-7.63, 1.79, 32.79], [-10.61, 3.21, 32.79], [-6.54, 3.21, 32.21], [-8.18, 1.79, 30.99], [-7.1, 3.19, 30.39], [-10.08, 1.79, 30.45], [-0.03, 1.8, 29.82], [-7.63, 3.17, 28.54], [-0.62, 1.81, 27.99], [-9.58, 3.24, 28.07], [-11.46, 3.29, 27.49]], "relaxed_positions_A": [[-5.96, 1.42, 6.72], [-7.94, 0.01, 7.78], [-5.95, 2.63, 7.97], [-7.95, 3.01, 7.88], [-5.96, 1.51, 9.39], [-5.96, 4.43, 9.27], [-7.94, 2.85, 10.77], [-5.95, 5.6, 10.71], [-7.95, 0.06, 10.72], [-5.96, 4.35, 12.13], [-5.96, 1.51, 12.18], [-7.94, 0.01, 13.57], [-5.96, 2.78, 13.57], [-7.94, 2.92, 13.57], [-5.96, 1.51, 14.96], [-5.96, 4.35, 15.01], [-7.94, 2.85, 16.4], [-5.96, 5.62, 16.4], [-7.94, 0.08, 16.4], [-5.96, 4.35, 17.8], [-5.96, 1.51, 17.84], [-7.94, 0.01, 19.24], [-5.96, 2.78, 19.24], [-7.94, 2.92, 19.24], [-5.94, 1.52, 20.63], [-5.93, 4.35, 20.72], [-7.95, 2.88, 22.01], [-5.99, 5.63, 22.09], [-7.88, 0.07, 22.07], [-5.87, 4.45, 23.58], [-5.96, 1.53, 23.49], [-7.99, 0.05, 24.91], [-6.01, 2.76, 24.81], [-7.99, 3.17, 24.66], [-6.52, 1.7, 26.13], [-1.99, 1.42, 6.72], [-3.97, 0.01, 7.78], [-1.98, 2.63, 7.97], [-3.98, 3.01, 7.88], [-1.99, 1.51, 9.39], [-1.99, 4.43, 9.27], [-3.97, 2.85, 10.77], [-1.98, 5.6, 10.71], [-3.97, 0.06, 10.72], [-1.99, 4.35, 12.13], [-1.99, 1.51, 12.18], [-3.97, 0.01, 13.57], [-1.99, 2.78, 13.57], [-3.97, 2.92, 13.57], [-1.99, 1.51, 14.96], [-1.99, 4.35, 15.01], [-3.97, 2.85, 16.4], [-1.99, 5.62, 16.4], [-3.97, 0.08, 16.4], [-1.99, 4.35, 17.8], [-1.99, 1.51, 17.84], [-3.97, 0.01, 19.24], [-1.99, 2.78, 19.24], [-3.97, 2.92, 19.24], [-1.99, 1.54, 20.63], [-2.0, 4.36, 20.73], [-3.97, 2.86, 22.09], [-2.04, 5.61, 22.12], [-3.94, 0.11, 22.1], [-2.02, 4.42, 23.6], [-1.97, 1.47, 23.55], [-4.01, 0.06, 25.12], [-1.93, 2.73, 24.85], [-3.96, 2.89, 24.94], [-1.6, 1.77, 26.33], [-9.93, 1.42, 6.72], [-11.91, 0.01, 7.78], [-9.92, 2.63, 7.97], [-0.0, 3.01, 7.88], [-9.93, 1.51, 9.39], [-9.93, 4.43, 9.27], [-11.91, 2.85, 10.77], [-9.92, 5.6, 10.71], [-0.0, 0.06, 10.72], [-9.93, 4.35, 12.13], [-9.93, 1.51, 12.18], [0.0, 0.01, 13.57], [-9.93, 2.78, 13.57], [0.0, 2.92, 13.57], [-9.93, 1.51, 14.96], [-9.93, 4.35, 15.01], [0.0, 2.85, 16.4], [-9.93, 5.62, 16.4], [0.0, 0.08, 16.4], [-9.93, 4.35, 17.8], [-9.93, 1.51, 17.84], [0.0, 0.01, 19.24], [-9.93, 2.78, 19.24], [0.0, 2.92, 19.24], [-9.92, 1.51, 20.6], [-9.93, 4.35, 20.67], [-0.01, 2.87, 22.03], [-10.0, 5.65, 22.06], [-11.92, 0.09, 22.06], [-9.96, 4.49, 23.47], [-9.91, 1.55, 23.35], [-11.85, 0.07, 24.99], [-9.91, 2.74, 24.75], [-11.87, 3.05, 24.72], [-9.75, 1.55, 26.0], [-3.91, 0.37, 38.17], [-2.88, 4.63, 37.6], [-5.75, 0.37, 37.54], [-1.72, 0.37, 37.07], [-3.34, 4.63, 35.8], [-2.25, 0.37, 35.25], [-5.23, 4.63, 35.21], [-1.17, 4.63, 34.67], [-2.8, 0.37, 33.43], [-1.71, 4.63, 32.88], [-4.69, 0.37, 32.88], [-0.61, 0.37, 32.33], [-2.24, 4.63, 31.08], [-1.13, 0.38, 30.51], [-4.13, 4.62, 30.55], [-6.01, 4.63, 29.96], [-1.65, 0.37, 28.73], [-6.45, 4.62, 28.17], [-3.53, 0.34, 28.27], [-5.36, 0.28, 27.61], [-9.87, 0.37, 38.17], [-8.84, 4.63, 37.6], [-11.71, 0.37, 37.54], [-7.68, 0.37, 37.07], [-9.3, 4.63, 35.8], [-8.21, 0.37, 35.25], [-11.19, 4.63, 35.21], [-7.12, 4.63, 34.67], [-8.76, 0.37, 33.43], [-7.66, 4.63, 32.88], [-10.64, 0.37, 32.88], [-6.57, 0.37, 32.31], [-8.19, 4.63, 31.06], [-7.1, 0.38, 30.47], [-10.07, 4.63, 30.51], [-0.05, 4.63, 29.98], [-7.61, 0.37, 28.63], [-0.54, 4.61, 28.2], [-9.56, 0.34, 28.18], [-11.44, 0.31, 27.58], [-3.91, 3.21, 38.17], [-2.88, 1.79, 37.6], [-5.75, 3.21, 37.54], [-1.72, 3.21, 37.07], [-3.34, 1.79, 35.8], [-2.25, 3.21, 35.25], [-5.23, 1.79, 35.21], [-1.17, 1.79, 34.67], [-2.8, 3.21, 33.43], [-1.71, 1.79, 32.88], [-4.69, 3.21, 32.88], [-0.61, 3.21, 32.32], [-2.24, 1.79, 31.07], [-1.14, 3.2, 30.51], [-4.14, 1.8, 30.52], [-6.01, 1.79, 29.9], [-1.66, 3.2, 28.72], [-6.42, 1.78, 28.01], [-3.55, 3.24, 28.19], [-5.39, 3.29, 27.55], [-9.87, 3.21, 38.17], [-8.84, 1.79, 37.6], [-11.71, 3.21, 37.54], [-7.68, 3.21, 37.07], [-9.3, 1.79, 35.8], [-8.21, 3.21, 35.25], [-11.19, 1.79, 35.21], [-7.12, 1.79, 34.67], [-8.76, 3.21, 33.43], [-7.66, 1.79, 32.88], [-10.64, 3.21, 32.88], [-6.57, 3.21, 32.3], [-8.2, 1.79, 31.06], [-7.11, 3.2, 30.47], [-10.08, 1.8, 30.51], [-0.04, 1.79, 29.91], [-7.61, 3.19, 28.62], [-0.6, 1.79, 28.05], [-9.56, 3.24, 28.15], [-11.43, 3.26, 27.55]], "largest_force_eV_per_A": 0.027}, "notes_on_the_results": {"known_limit": "Against measurements of liquid metals on crystals with a gap, this method's works of separation did worse than predicting no change. They are those of ideal, clean faces, and can be many times the measured ones, above all on diamond, SiC and nitrides. ", "warnings": ["BaTiO₃'s bare levels, and so the dipole, are those of its partly filled plane, and may be far from a real surface's. So may the line-up, where the crystals hardly bond."]}, "run_times": ["structure search with the learned potential PET-MAD and D3 (185 atoms): 323 s on 16 vCPUs (Intel Xeon).", "r²SCAN+rVV10 potentials and edges of a bulk crystal in our DFT code (5 atoms): 17 s on 16 vCPUs (Intel Xeon).", "HSE06 band edges of a bulk crystal in our DFT code (5 atoms): 19 s on 16 vCPUs (Intel Xeon).", "r²SCAN+rVV10 relaxation of a slab in our DFT code, 3 runs (80 to 185 atoms): 105 to 1,739 s each on 16 vCPUs (AMD EPYC).", "r²SCAN+rVV10 single point of a slab in our DFT code (185 atoms): 839 s on 60 vCPUs (AMD EPYC).", "r²SCAN+rVV10 single point of a slab in our DFT code, 2 runs (80 to 105 atoms): 71 to 135 s each on 16 vCPUs (AMD EPYC)."]}